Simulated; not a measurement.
{"series": "2 N replaced by 3 O, on bare GaN(10-10)", "what_changes": "the coverage", "about": "These values are gathered from the members' own records, and the series may have further members that aren't given here. A pair of members is compared in the methods that have both. The methods disagree on it if two put it in opposite orders, each by more than any stated margin, and it's otherwise too close to tell if one is within that margin. Signs are counted likewise. A percentage is null where the mean size is within the margin. Agreement between methods doesn't show that they're right.", "quantities": [{"quantity": "the mean energy of 2 N(surface) + 3 H₂O(g) → 3 O(surface) + 2 NH₃(g), in eV", "methods_and_checks": ["r²SCAN+rVV10, on the lowest structures that a search on learned potentials and DFT's relaxations found. A mean or a change counts from the starting surface. RPBE, rev-vdW-DF2 and HSE06 are single points on the r²SCAN+rVV10 structures and lattice, and of those only rev-vdW-DF2 has dispersion. The cell keeps the untreated lattice, so a modified layer can be strained. Energies have no zero-point, thermal or spin–orbit terms, and none is a barrier. These values haven't been checked against measurements."], "members": [{"member": "1.0 per nm², or 1/6 for each (1×1) cell of the unreconstructed face", "note": "The added atoms lie on the surface, and break none of its back bonds.", "r²SCAN+rVV10": -3.16, "RPBE": -2.7, "rev-vdW-DF2": -2.91, "HSE06": -2.8}, {"member": "2.0 per nm², or 1/3 for each (1×1) cell of the unreconstructed face", "note": "The added atoms lie on the surface, and break none of its back bonds.", "r²SCAN+rVV10": -3.26, "RPBE": -2.8, "rev-vdW-DF2": -3.01, "HSE06": -2.91}, {"member": "3.0 per nm², or 1/2 for each (1×1) cell of the unreconstructed face", "note": "The added atoms lie on the surface, and break none of its back bonds.", "r²SCAN+rVV10": -3.09, "RPBE": -2.65, "rev-vdW-DF2": -2.85, "HSE06": -2.73}, {"member": "4.1 per nm², or 2/3 for each (1×1) cell of the unreconstructed face", "note": "Back bonds broken in the cell, besides those of the atoms that were exchanged: 0. Added atoms that lie beneath a neighbour: 4. Atoms other than H, N, O, S and halogens that lie over 1.2 Å from the starting places that they best match: 2 Ga (up to 1.3 Å).", "r²SCAN+rVV10": -3.02, "RPBE": -2.56, "rev-vdW-DF2": -2.74, "HSE06": -2.69}, {"member": "6.1 per nm², or 1 for each (1×1) cell of the unreconstructed face", "note": "Back bonds broken in the cell, besides those of the atoms that were exchanged: 0. Added atoms that lie beneath a neighbour: 12. Atoms other than H, N, O, S and halogens that lie over 1.2 Å from the starting places that they best match: 2 Ga (up to 1.4 Å).", "r²SCAN+rVV10": -2.94, "RPBE": -2.38, "rev-vdW-DF2": -2.6, "HSE06": -2.6}], "agreement": {"margin": 0.03, "all methods": {"on_each_member's_sign": {"agree": 5, "disagree": 0}, "on_each_pair's_order": {"agree": 10, "disagree": 0}}, "RPBE against r²SCAN+rVV10": {"on_each_member's_sign": {"agree": 5, "disagree": 0}, "on_each_pair's_order": {"agree": 10, "disagree": 0}, "mean_difference": 0.476, "mean_absolute_difference_as_percent_of_the_mean_size": 15.4, "mean_absolute_difference_in_changes_between_members_as_percent_of_their_mean_size": 30.8}, "rev-vdW-DF2 against r²SCAN+rVV10": {"on_each_member's_sign": {"agree": 5, "disagree": 0}, "on_each_pair's_order": {"agree": 10, "disagree": 0}, "mean_difference": 0.272, "mean_absolute_difference_as_percent_of_the_mean_size": 8.8, "mean_absolute_difference_in_changes_between_members_as_percent_of_their_mean_size": 29.5}, "HSE06 against r²SCAN+rVV10": {"on_each_member's_sign": {"agree": 5, "disagree": 0}, "on_each_pair's_order": {"agree": 10, "disagree": 0}, "mean_difference": 0.348, "mean_absolute_difference_as_percent_of_the_mean_size": 11.2, "mean_absolute_difference_in_changes_between_members_as_percent_of_their_mean_size": 10.3}}}, {"quantity": "the rise of the vacuum level over the slab's inside, in eV", "methods_and_checks": [{"for": ["1.0 per nm², or 1/6 for each (1×1) cell of the unreconstructed face", "2.0 per nm², or 1/3 for each (1×1) cell of the unreconstructed face", "3.0 per nm², or 1/2 for each (1×1) cell of the unreconstructed face"], "about": "r²SCAN+rVV10, on the lowest structures that a search on learned potentials and DFT's relaxations found. A mean or a change counts from the starting surface. RPBE, rev-vdW-DF2 and HSE06 are single points on the r²SCAN+rVV10 structures and lattice, and of those only rev-vdW-DF2 has dispersion. The cell keeps the untreated lattice, so a modified layer can be strained. Energies have no zero-point, thermal or spin–orbit terms, and none is a barrier. These values haven't been checked against measurements."}, {"for": ["4.1 per nm², or 2/3 for each (1×1) cell of the unreconstructed face", "6.1 per nm², or 1 for each (1×1) cell of the unreconstructed face"], "about": "r²SCAN+rVV10, on the lowest structures that a search on learned potentials and DFT's relaxations found. A mean or a change counts from the starting surface. RPBE, rev-vdW-DF2 and HSE06 are single points on the r²SCAN+rVV10 structures and lattice, and of those only rev-vdW-DF2 has dispersion. The cell keeps the untreated lattice, so a modified layer can be strained. Energies have no zero-point, thermal or spin–orbit terms, and none is a barrier. These values haven't been checked against measurements. A rebuilt layer's shift of levels depends on the structure that its search ended in, which all the methods share. In 76 such layers a second search moved it by a mean 22% (0.24 eV) in r²SCAN+rVV10, and by up to 2 eV, with a change of sign. It moved 78 plain overlayers' shifts by a mean 4%, and seven of those by 0.05 to 0.5 eV."}], "members": [{"member": "1.0 per nm², or 1/6 for each (1×1) cell of the unreconstructed face", "r²SCAN+rVV10": 0.48, "RPBE": 0.48, "rev-vdW-DF2": 0.46, "HSE06": 0.53}, {"member": "2.0 per nm², or 1/3 for each (1×1) cell of the unreconstructed face", "r²SCAN+rVV10": 0.94, "RPBE": 0.93, "rev-vdW-DF2": 0.9, "HSE06": 1.03}, {"member": "3.0 per nm², or 1/2 for each (1×1) cell of the unreconstructed face", "r²SCAN+rVV10": 1.43, "RPBE": 1.42, "rev-vdW-DF2": 1.37, "HSE06": 1.57}, {"member": "4.1 per nm², or 2/3 for each (1×1) cell of the unreconstructed face", "r²SCAN+rVV10": 1.23, "RPBE": 1.21, "rev-vdW-DF2": 1.17, "HSE06": 1.37}, {"member": "6.1 per nm², or 1 for each (1×1) cell of the unreconstructed face", "r²SCAN+rVV10": 2.0, "RPBE": 1.95, "rev-vdW-DF2": 1.89, "HSE06": 2.22}], "agreement": {"margin": 0.03, "all methods": {"on_each_member's_sign": {"agree": 5, "disagree": 0}, "on_each_pair's_order": {"agree": 10, "disagree": 0}}, "RPBE against r²SCAN+rVV10": {"on_each_member's_sign": {"agree": 5, "disagree": 0}, "on_each_pair's_order": {"agree": 10, "disagree": 0}, "mean_difference": -0.018, "mean_absolute_difference_as_percent_of_the_mean_size": 1.5, "mean_absolute_difference_in_changes_between_members_as_percent_of_their_mean_size": 3.1}, "rev-vdW-DF2 against r²SCAN+rVV10": {"on_each_member's_sign": {"agree": 5, "disagree": 0}, "on_each_pair's_order": {"agree": 10, "disagree": 0}, "mean_difference": -0.058, "mean_absolute_difference_as_percent_of_the_mean_size": 4.8, "mean_absolute_difference_in_changes_between_members_as_percent_of_their_mean_size": 5.7}, "HSE06 against r²SCAN+rVV10": {"on_each_member's_sign": {"agree": 5, "disagree": 0}, "on_each_pair's_order": {"agree": 10, "disagree": 0}, "mean_difference": 0.128, "mean_absolute_difference_as_percent_of_the_mean_size": 10.5, "mean_absolute_difference_in_changes_between_members_as_percent_of_their_mean_size": 11.0}}}]}